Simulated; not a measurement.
{"property": "wetting of a surface by a metal: the energies of its first pseudomorphic layers", "metal": "Pd", "substrate": "Au(111)", "series": ["Whole layers on Au(111), by the metal", "Whole layers of Pd, by the substrate"], "slab": "The slab was cut from the bulk crystal, and its lowest 2 atoms are held. Its cell has 8 atoms.", "method": "Plane-wave PAW DFT, with a dipole correction, a 17×17 k-mesh and 0.15 eV of Gaussian smearing, from which the energies are extrapolated to none. r²SCAN+rVV10 (cutoff 450 eV) chose the structures. PBEsol (420 eV), rev-vdW-DF2 (420 eV) and RPBE (420 eV) relaxed those again wherever they give a value, with no wider search. Each of these has its own lattice constant. In the DFT code each final energy had a search for lower electronic states with collinear spins, which doesn't try every magnetic order. There is no spin–orbit, zero-point or thermal term, and no vibrations were calculated. The free atom is in each method's lowest state, which needn't be the real atom's.", "search": "Each layer has one atom in the face's smallest cell. It was relaxed from each deep hollow of the best stack so far. Each method then relaxed the best again from a shifted start with no symmetry, while the other places may be saddles. The buried layer began as the first, with its atom and the substrate's top one swapped. The face's smallest cell allows nothing with a longer period, such as a slightly denser or looser layer, a dislocation, a ripple, or an alloy or antiferromagnetic order within a layer, any of which could lie lower. The clean face is unreconstructed too, which favours wetting where the real one reconstructs.", "definitions": "A layer's energy is the best stack's with it less the best without it, for each atom, over the unstrained bulk metal. If the first is negative, a whole layer is lower than large islands on this bare surface, so the metal wets it in equilibrium. If it's positive, this pseudomorphic layer alone doesn't wet.", "known_errors": "This method missed our own mark against measurements. In r²SCAN+rVV10 the first layer's sign gave the observed growth in 29 of 35 pairs, and wrongly said 'wets' in 1 and 'does not wet' in 5, while guessing that metals alone are wetted gets 29. Most of the latter misses are cobalt's. Real growth needn't be in equilibrium, and no nitride or carbide was among those pairs. On twelve of their own faces, metals' layers, which should be zero, were within 0.04 eV of it (about 1% of their cohesive energies). The smallest cell can hold a layer that isn't stable. Growing a stack layer by layer can miss a lower one. ", "doubts": ["Bulk Pd is magnetic in r²SCAN+rVV10 and RPBE, which the real metal isn't."], "layers'_energies_over_the_bulk_metal_eV": {"layer 1": {"r²SCAN+rVV10": 0.25, "PBEsol": 0.27, "rev-vdW-DF2": 0.25, "RPBE": 0.22}, "layer 2": {"r²SCAN+rVV10": 0.13, "PBEsol": 0.13, "rev-vdW-DF2": 0.13, "RPBE": 0.11}, "layer 3": {"r²SCAN+rVV10": 0.02, "PBEsol": 0.04, "rev-vdW-DF2": 0.04, "RPBE": 0.03}}, "agreement_on_the_sign": {"layer 1": "all 4 methods agree", "layer 2": "all 4 methods agree", "layer 3": "too close to tell, as a value is within 0.04 eV of zero"}, "first_layer's_change_of_the_surface_energy_J_per_m2": {"r²SCAN+rVV10": 0.54, "PBEsol": 0.6, "rev-vdW-DF2": 0.54, "RPBE": 0.46}, "first_layer's_binding_against_free_atoms_eV": {"r²SCAN+rVV10": 4.19, "PBEsol": 4.17, "rev-vdW-DF2": 3.77, "RPBE": 2.87}, "first_layer_buried_under_the_substrate's_top_layer_over_lying_on_it_eV": {"r²SCAN+rVV10": -0.41, "PBEsol": -0.4, "rev-vdW-DF2": -0.39, "RPBE": -0.37}, "free_atom's_unpaired_electrons": {"r²SCAN+rVV10": 0.0, "PBEsol": 0.0, "rev-vdW-DF2": 0.0, "RPBE": 0.0}, "bulk_metal_cohesive_energy_eV": {"r²SCAN+rVV10": 4.44, "PBEsol": 4.44, "rev-vdW-DF2": 4.02, "RPBE": 3.09}, "in_r²SCAN+rVV10": {"surface_cell_ang": [[2.9, 0.0], [1.45, 2.511]], "bulk_metal": "fcc, with a = 3.890 Å", "principal_strains_of_the_layers_percent": {"against its own fcc (111)": [5.4, 5.4]}, "clean_slab": {"work_function_eV": 5.26}, "with 1 layer": {"neighbours_beneath_from_the_first_layer_up": ["3 Au at 2.78 Å, and straight above Au at a depth of 6.95 Å"], "top_layer's_other_places_over_this_one_eV": {"3 Au at 2.80 Å, and straight above Au at a depth of 4.61 Å": 0.03}, "bader_charges_from_the_first_layer_up_e": [-0.01], "Hirshfeld_moments_from_the_first_layer_up_muB": [0.0], "top_layer's_d_band_centre_within_-10_to_8_eV_of_the_Fermi_level_eV": -1.51, "work_function_eV": 5.21, "atoms_ang": ["Au 1.450 0.837 2.000", "Au 2.900 1.674 4.368", "Au 0.000 0.000 6.727", "Au 1.450 0.838 9.100", "Au 2.900 1.675 11.473", "Au 0.000 0.000 13.848", "Au 1.450 0.837 16.212", "Au 2.900 1.674 18.571", "Pd 4.349 2.511 20.797"]}, "with 2 layers": {"neighbours_beneath_from_the_first_layer_up": ["3 Au at 2.79 Å, and straight above Au at a depth of 6.96 Å", "3 Pd at 2.72 Å, and straight above Au at a depth of 6.74 Å"], "top_layer's_other_places_over_this_one_eV": {"3 Pd at 2.73 Å, and straight above Au at a depth of 4.39 Å": 0.03}, "bader_charges_from_the_first_layer_up_e": [0.06, -0.03], "Hirshfeld_moments_from_the_first_layer_up_muB": [0.26, 0.38], "top_layer's_d_band_centre_within_-10_to_8_eV_of_the_Fermi_level_eV": -1.61, "work_function_eV": 5.19, "atoms_ang": ["Au 1.450 0.837 2.000", "Au 2.900 1.674 4.368", "Au -0.003 0.002 6.729", "Au 1.444 0.840 9.105", "Au 2.892 1.679 11.479", "Au -0.010 0.007 13.857", "Au 1.438 0.845 16.227", "Au 2.887 1.683 18.588", "Pd 4.337 2.520 20.819", "Pd 5.786 3.358 22.965"]}, "with 3 layers": {"neighbours_beneath_from_the_first_layer_up": ["3 Au at 2.80 Å, and straight above Au at a depth of 6.98 Å", "3 Pd at 2.70 Å, and straight above Au at a depth of 6.73 Å", "3 Pd at 2.71 Å, and straight above Au at a depth of 6.50 Å"], "top_layer's_other_places_over_this_one_eV": {"3 Pd at 2.72 Å, and straight above Pd at a depth of 4.28 Å": 0.04}, "bader_charges_from_the_first_layer_up_e": [0.02, 0.05, -0.04], "Hirshfeld_moments_from_the_first_layer_up_muB": [0.24, 0.45, 0.42], "top_layer's_d_band_centre_within_-10_to_8_eV_of_the_Fermi_level_eV": -1.72, "work_function_eV": 5.08, "atoms_ang": ["Au 1.450 0.837 2.000", "Au 2.900 1.674 4.368", "Au 0.002 -0.003 6.729", "Au 1.455 0.831 9.105", "Au 2.908 1.665 11.476", "Au 0.011 -0.012 13.854", "Au 1.463 0.823 16.223", "Au 2.915 1.658 18.588", "Pd 4.366 2.494 20.830", "Pd 5.816 3.330 22.953", "Pd 7.266 4.167 25.086"]}, "with the buried layer": {"top_atoms_ang": ["Au 0.000 -0.025 13.840", "Au 1.450 0.809 16.194", "Pd 2.900 1.645 18.429", "Au 4.349 2.482 20.687"]}}, "run_times": ["r²SCAN+rVV10 relaxation of a bulk metal in the DFT code, 2 runs (1 atoms): 8 to 9 s each on 8 vCPUs (AMD EPYC).", "r²SCAN+rVV10 relaxation of a clean slab (8 atoms): 70 s on 16 vCPUs (AMD EPYC).", "r²SCAN+rVV10 relaxation of whole layers, with the search for lower states, in the DFT code, 8 runs (9 to 11 atoms): 170 to 1,002 s each on 8 vCPUs (AMD EPYC).", "r²SCAN+rVV10 relaxation of whole layers from a shifted start, with no symmetry, in the DFT code, 4 runs (9 to 11 atoms): 84 to 208 s each on 8 vCPUs (AMD EPYC).", "PBEsol relaxation of a bulk metal in the DFT code, 2 runs (1 atoms): 7 s each on 8 vCPUs (AMD EPYC).", "PBEsol relaxation of a clean slab (8 atoms): 6 s on 16 vCPUs (AMD EPYC).", "PBEsol relaxation of whole layers, with the search for lower states, in the DFT code, 4 runs (9 to 11 atoms): 162 to 307 s each on 8 vCPUs (AMD EPYC, Intel Xeon).", "PBEsol relaxation of whole layers from a shifted start, with no symmetry, in the DFT code, 4 runs (9 to 11 atoms): 62 to 315 s each on 8 vCPUs (AMD EPYC).", "rev-vdW-DF2 relaxation of a bulk metal in the DFT code, 2 runs (1 atoms): 7 to 9 s each on 8 vCPUs (AMD EPYC).", "rev-vdW-DF2 relaxation of a clean slab (8 atoms): 6 s on 16 vCPUs (AMD EPYC).", "rev-vdW-DF2 relaxation of whole layers, with the search for lower states, in the DFT code, 4 runs (9 to 11 atoms): 125 to 249 s each on 8 vCPUs (AMD EPYC).", "rev-vdW-DF2 relaxation of whole layers from a shifted start, with no symmetry, in the DFT code, 4 runs (9 to 11 atoms): 68 to 198 s each on 8 vCPUs (AMD EPYC).", "RPBE relaxation of a bulk metal in the DFT code, 2 runs (1 atoms): 7 to 12 s each on 8 vCPUs (AMD EPYC).", "RPBE relaxation of a clean slab (8 atoms): 7 s on 16 vCPUs (AMD EPYC).", "RPBE relaxation of whole layers, with the search for lower states, in the DFT code, 4 runs (9 to 11 atoms): 92 to 329 s each on 8 vCPUs (AMD EPYC).", "RPBE relaxation of whole layers from a shifted start, with no symmetry, in the DFT code, 4 runs (9 to 11 atoms): 56 to 154 s each on 8 vCPUs (AMD EPYC).", "r²SCAN+rVV10 single point of a clean slab, with the search for lower states, in the DFT code (8 atoms): 63 s on 16 vCPUs (AMD EPYC).", "r²SCAN+rVV10 states of a free atom in the DFT code (1 atoms): 108 s on 8 vCPUs (AMD EPYC).", "PBEsol single point of a clean slab, with the search for lower states, in the DFT code (8 atoms): 35 s on 16 vCPUs (AMD EPYC).", "PBEsol states of a free atom in the DFT code (1 atoms): 14 s on 8 vCPUs (AMD EPYC).", "rev-vdW-DF2 single point of a clean slab, with the search for lower states, in the DFT code (8 atoms): 36 s on 16 vCPUs (AMD EPYC).", "rev-vdW-DF2 states of a free atom in the DFT code (1 atoms): 28 s on 8 vCPUs (AMD EPYC).", "RPBE single point of a clean slab, with the search for lower states, in the DFT code (8 atoms): 32 s on 16 vCPUs (AMD EPYC).", "RPBE states of a free atom in the DFT code (1 atoms): 18 s on 8 vCPUs (AMD EPYC)."]}